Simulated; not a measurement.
{"series": "Adsorption of the methylchlorosilanes on TiN(111), with a full layer of O in the places of the next N, beyond DFT", "what_changes": "the number of Cl", "about": "These values are gathered from the members' own records, and the series may have further members that aren't given here. A pair of members is compared in the methods that have both. The methods disagree on it if two put it in opposite orders, each by more than any stated margin, and it's otherwise too close to tell if one is within that margin. Signs are counted likewise. A percentage is null where the mean size is within the margin. Agreement between methods doesn't show that they're right.", "quantities": [{"quantity": "adsorption energy, in eV", "methods_and_checks": ["Plane-wave PAW DFT, with one adsorbate in a periodic slab's cell. A learned potential proposed the poses, r²SCAN+rVV10 relaxed the best, and the other functionals took its lowest structure, which they relaxed again on metals and left as it was elsewhere, so another form may be lower in them. Each value is for the lowest structure found in which the adsorbate stays whole, counted from the clean slab and the free adsorbate, and is negative for binding. A member that reacted in every start, or in effect in its lowest structure, is missing. Reactions weren't searched for and no barrier was calculated, so a member with no remark on a lower product may be only metastable too. Members can also differ in their cell, as each one's coverage shows, and unlike surfaces in their slab's thickness and in how fully they're ended. The methods beyond DFT are single points on r²SCAN+rVV10's structures. The RPA takes the whole slab and PBEsol's orbitals, and rSE adds renormalised single excitations. A CCSD(T)-corrected value is RPA+rSE's on the slab, or failing that r²SCAN+rVV10's, plus CCSD(T)'s difference from it on a capped cluster."], "members": [{"member": "SiMe3Cl", "note": "1.1 per nm²; no bond to the surface; in r²SCAN+rVV10 its class is unchecked against measurements; in RPA its class is unchecked against measurements", "RPA": -0.33, "r²SCAN+rVV10": -0.4, "rev-vdW-DF2": -0.35, "vdW-DF2": -0.39}, {"member": "SiCl4", "note": "1.1 per nm²; no bond to the surface; in r²SCAN+rVV10 its class is unchecked against measurements; in RPA its class is unchecked against measurements", "RPA": -0.37, "r²SCAN+rVV10": -0.43, "rev-vdW-DF2": -0.36, "vdW-DF2": -0.4}], "agreement": {"margin": 0.05, "all methods": {"on_each_member's_sign": {"agree": 2, "disagree": 0}, "on_each_pair's_order": {"agree": 0, "disagree": 0, "too_close_to_tell": 1}}, "r²SCAN+rVV10 against RPA": {"on_each_member's_sign": {"agree": 2, "disagree": 0}, "on_each_pair's_order": {"agree": 0, "disagree": 0, "too_close_to_tell": 1}, "mean_difference": -0.065, "mean_absolute_difference_as_percent_of_the_mean_size": 18.6, "mean_absolute_difference_in_changes_between_members_as_percent_of_their_mean_size": null}, "rev-vdW-DF2 against RPA": {"on_each_member's_sign": {"agree": 2, "disagree": 0}, "on_each_pair's_order": {"agree": 0, "disagree": 0, "too_close_to_tell": 1}, "mean_difference": -0.005, "mean_absolute_difference_as_percent_of_the_mean_size": 4.3, "mean_absolute_difference_in_changes_between_members_as_percent_of_their_mean_size": null}, "vdW-DF2 against RPA": {"on_each_member's_sign": {"agree": 2, "disagree": 0}, "on_each_pair's_order": {"agree": 0, "disagree": 0, "too_close_to_tell": 1}, "mean_difference": -0.045, "mean_absolute_difference_as_percent_of_the_mean_size": 12.9, "mean_absolute_difference_in_changes_between_members_as_percent_of_their_mean_size": null}}}]}